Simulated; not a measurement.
{"material": "Pnnm RuAs₂(001) on P6₃mc ZnO(10-10)", "family": "junctions of semiconductors and insulators", "design": {"substrate": "ZnO", "film": "RuAs2", "fit": 1}, "method": "One abrupt interface between two stoichiometric slabs in vacuum, at 0 K, with the film strained to the substrate. Indices are on the axes of each space group's standard setting. Each crystal was relaxed beforehand in r²SCAN+rVV10 in VASP. The learned potential PET-MAD ranked its faces and endings, and with D3 chose the arrangement, and but for magnetic metals and some other magnets set the film's thinning and inner displacements and each slab's far face, which DFT holds as they are. r²SCAN+rVV10 in our DFT code (PAW, 480 eV, dipole correction) relaxed up to 6 Å on each side of the interface, and the same atoms of each slab alone, for up to three pairs of endings. The values are those of the pair with the highest work of separation less the cost of its two cuts, which is the potential's less what the bare slabs gain in DFT. Band edges are those of the unstrained bulk crystals in HSE06, plus any spin–orbit shift from r²SCAN in VASP, lined up by the atoms' potentials in each slab's middle, and followed to the interface along any field there.", "check_against_measurements": {"summary": "The valence offsets were compared with published measurements on 103 pairs, whatever face was measured, and the conduction offsets on 40, many of them derived from measured gaps. They were 0.91 and 0.93 eV off (root mean square). Half of the valence offsets were within 0.38 eV, but 19 missed by over 1 eV, and the worst by 3.9 eV. Sorted afterwards, those with a face that is said to be made neutral by a partly filled plane, or with a warning of a field, did no better than predicting no change, and those with a gap of over 6 eV were about 1.2 eV off. The work and the dipole are unchecked. About a fifth of the library was added after this comparison: most of its magnets, ordered alloys and semimetals, every crystal of over 24 atoms, and those with Pr, Nd or a noble gas.", "properties": {"valence offset": {"bar": "missed, with a mean error in a change of 0.92 eV, against a bar of 0.35 and 1.76 for predicting no change", "least_change_taken_as_resolved": "0.95 eV"}, "conduction offset": {"bar": "missed, with a mean error in a change of 0.70 eV, against a bar of 0.35 and 1.42 for predicting no change", "least_change_taken_as_resolved": "0.95 eV"}}}, "warnings": ["Nothing tests how far the two crystals would react in time, or whether this interface could be grown. Other faces, endings or oxygen contents can give very different values."], "caution": "Some of these results are doubtful; see the notes after them.", "substrate": {"formula": "ZnO", "space_group": "P6_3mc", "lattice_lengths_A": [3.232, 3.232, 5.202], "face": "(10-10)", "cells_in_the_ending": 1, "outer_planes_before_relaxing": "ZnO, ZnO at 0.9 Å, ZnO at 2.8 Å", "on_the_relaxed_bare_face": "each element's outermost atom lies at a depth of 0.0 Å for O and 0.3 Å for Zn", "hse06_gap_eV": 2.52, "r2scan_rvv10_gap_without_spin_orbit_coupling_eV": 1.19, "spin_orbit_coupling_included": true, "bare_ionisation_energy_eV": 7.07, "bare_electron_affinity_eV": 4.55}, "film": {"formula": "RuAs2", "space_group": "Pnnm", "lattice_lengths_A": [5.427, 6.193, 2.992], "face": "(001)", "cells_in_the_ending": 1, "outer_planes_before_relaxing": "RuAs₂, RuAs₂ at 1.5 Å, RuAs₂ at 3.0 Å", "on_the_relaxed_bare_face": "each element's outermost atom lies at a depth of 0.0 Å for As and 0.1 Å for Ru", "note": "The lattice lengths are the unstrained crystal's, and the bare levels the strained film's.", "hse06_gap_eV": 1.0, "r2scan_rvv10_gap_without_spin_orbit_coupling_eV": 0.62, "spin_orbit_coupling_included": true, "bare_ionisation_energy_eV": 5.3, "bare_electron_affinity_eV": 4.31}, "fit": "1 cell of RuAs₂(001) on 2 of ZnO(10-10), with [100] along [0001], in 33.6 Å² and 109 atoms; the film is strained by +4.4% and −4.2% in the plane and +0.5% along its normal", "values": {"valence_offset_eV": 2.04, "conduction_offset_eV": 0.51, "work_of_separation_J_per_m2": 1.68, "shortest_distance_across_A": 1.97, "interface_dipole_eV": 0.27, "alignment": "staggered (type II), with the lower conduction edge in ZnO and the higher valence edge in RuAs₂"}, "standard_errors": {"valence_offset_eV": 0.2, "conduction_offset_eV": 0.2, "interface_dipole_eV": 0.2}, "definitions": {"valence_offset_eV": "The film's valence edge less the substrate's.", "conduction_offset_eV": "The film's conduction edge less the substrate's.", "work_of_separation_J_per_m2": "The energy to part the interface into two relaxed slabs, with the film still strained.", "shortest_distance_across_A": "The shortest distance between an atom of the substrate and one of the film.", "interface_dipole_eV": "How far joining raises the film's levels against the substrate's, from where a common vacuum level puts them.", "standard_errors": "Rough allowances for tied endings, a field in a slab, charge in r²SCAN's bands or a semimetal's gap on the k-mesh. They aren't statistical, and leave out the method's own error."}, "search": ["the learned potential PET-MAD, with D3's dispersion, relaxed 32 placings, and has a work of separation of 1.81 J/m² for this one", "ZnO ends, before relaxing and in one cell of its face, in ZnO, ZnO at 0.9 Å, ZnO at 2.8 Å", "RuAs₂ ends, before relaxing and in one cell of its face, in RuAs₂, RuAs₂ at 1.5 Å, RuAs₂ at 3.0 Å"], "other_endings": [], "bonding": "shortest distance across 1.97 Å (As–O, the film's atom first); contacts within 1.17 times their covalent radii and 0.7 Å of both atoms' shortest: As–O 3.0 per nm² at 1.97 Å, Ru–O 3.0 per nm² at 2.20 Å, As–Zn 3.0 per nm² at 2.46 Å, Ru–Zn 3.0 per nm² at 2.77 Å", "structure": {"cell_A": [[0.0, 5.202, 0.0], [-6.464, 0.0, 0.0], [0.0, 0.0, 57.6]], "symbols": "Zn O Zn O Zn O Zn O Zn O Zn O Zn O Zn O Zn O Zn O Zn O Zn O Zn O Zn O Zn O Zn O Zn O Zn O Zn O Zn O Zn O Zn O Zn O Zn O Zn O Zn O Zn O Zn O Zn O Zn O Zn O Zn O Ru As As Ru As As Ru As As Ru As As Ru As As Ru As As Ru As As Ru As As Ru As As Ru As As Ru As As Ru As As Ru As As Ru As As Ru As As", "substrate_atoms": 64, "positions_from_the_learned_potential_A": [[-1.62, 5.03, 7.4], [-1.62, 3.22, 7.08], [-0.0, 2.61, 7.88], [-0.01, 0.64, 8.0], [-0.0, 5.19, 9.91], [-0.0, 3.23, 9.83], [-1.62, 2.62, 10.75], [-1.62, 0.64, 10.78], [-1.62, 0.0, 12.64], [-1.62, 3.23, 12.64], [-0.0, 2.6, 13.57], [-0.0, 0.63, 13.57], [-0.0, 0.0, 15.44], [-0.0, 3.23, 15.44], [-1.62, 2.6, 16.37], [-1.62, 0.63, 16.37], [-1.62, 0.0, 18.23], [-1.62, 3.23, 18.23], [-0.0, 2.6, 19.17], [-0.0, 0.63, 19.17], [-0.0, 0.0, 21.03], [-0.0, 3.23, 21.03], [-1.62, 2.6, 21.97], [-1.62, 0.63, 21.97], [-1.63, 0.01, 23.82], [-1.58, 3.24, 23.82], [-3.21, 2.6, 24.68], [-3.24, 0.62, 24.78], [-0.09, 0.0, 26.62], [-6.42, 3.23, 26.67], [-1.6, 2.64, 27.67], [-1.63, 0.66, 27.65], [-4.86, 5.03, 7.4], [-4.85, 3.22, 7.08], [-3.23, 2.61, 7.88], [-3.24, 0.64, 8.0], [-3.23, 5.19, 9.91], [-3.23, 3.23, 9.83], [-4.85, 2.62, 10.75], [-4.85, 0.64, 10.78], [-4.85, 0.0, 12.64], [-4.85, 3.23, 12.64], [-3.23, 2.6, 13.57], [-3.23, 0.63, 13.57], [-3.23, 0.0, 15.44], [-3.23, 3.23, 15.44], [-4.85, 2.6, 16.37], [-4.85, 0.63, 16.37], [-4.85, 0.0, 18.23], [-4.85, 3.23, 18.23], [-3.23, 2.6, 19.17], [-3.23, 0.63, 19.17], [-3.23, 0.0, 21.03], [-3.23, 3.23, 21.03], [-4.85, 2.6, 21.97], [-4.85, 0.63, 21.97], [-4.86, 0.0, 23.83], [-4.85, 3.23, 23.83], [-6.45, 2.61, 24.77], [-0.01, 0.63, 24.78], [-3.2, 0.02, 26.65], [-3.13, 3.25, 26.51], [-4.74, 2.7, 27.51], [-4.91, 0.71, 27.55], [-1.29, 4.58, 50.39], [-3.61, 3.75, 50.52], [-5.45, 0.22, 50.52], [-4.53, 1.98, 49.02], [-2.17, 1.11, 49.06], [-0.41, 2.86, 49.06], [-1.29, 4.58, 47.5], [-3.64, 3.72, 47.52], [-5.41, 0.25, 47.52], [-4.52, 1.98, 46.01], [-2.17, 1.11, 46.01], [-0.41, 2.86, 46.01], [-1.29, 4.58, 44.5], [-3.64, 3.72, 44.5], [-5.41, 0.25, 44.5], [-4.53, 1.99, 42.99], [-2.18, 1.12, 42.99], [-0.41, 2.85, 42.99], [-1.29, 4.58, 41.49], [-3.64, 3.72, 41.49], [-5.41, 0.25, 41.49], [-4.53, 1.99, 39.98], [-2.18, 1.12, 39.98], [-0.41, 2.85, 39.98], [-1.29, 4.58, 38.48], [-3.64, 3.72, 38.48], [-5.41, 0.25, 38.48], [-4.53, 1.99, 36.98], [-2.18, 1.12, 36.98], [-0.41, 2.85, 36.98], [-1.29, 4.58, 35.47], [-3.64, 3.72, 35.47], [-5.41, 0.25, 35.47], [-4.53, 1.98, 33.97], [-2.17, 1.12, 33.96], [-0.41, 2.86, 33.95], [-1.29, 4.59, 32.46], [-3.65, 3.71, 32.46], [-5.41, 0.26, 32.45], [-4.52, 1.98, 31.0], [-2.17, 1.1, 30.92], [-0.42, 2.91, 30.82], [-1.27, 4.66, 29.45], [-3.61, 3.7, 29.46], [-5.35, 0.26, 29.4]], "relaxed_positions_A": [[-1.62, 5.03, 7.4], [-1.62, 3.22, 7.08], [-0.0, 2.61, 7.88], [-0.01, 0.64, 8.0], [-0.0, 5.19, 9.91], [-0.0, 3.23, 9.83], [-1.62, 2.62, 10.75], [-1.62, 0.64, 10.78], [-1.62, 0.0, 12.64], [-1.62, 3.23, 12.64], [0.0, 2.6, 13.57], [0.0, 0.63, 13.57], [0.0, 0.0, 15.44], [0.0, 3.23, 15.44], [-1.62, 2.6, 16.37], [-1.62, 0.63, 16.37], [-1.62, 0.0, 18.23], [-1.62, 3.23, 18.23], [0.0, 2.6, 19.17], [0.0, 0.63, 19.17], [0.0, 0.0, 21.03], [0.0, 3.23, 21.03], [-1.62, 2.6, 21.97], [-1.62, 0.63, 21.97], [-1.63, 0.01, 23.83], [-1.57, 3.24, 23.81], [-3.21, 2.59, 24.67], [-3.24, 0.63, 24.78], [-0.06, 0.03, 26.63], [-6.45, 3.24, 26.7], [-1.64, 2.64, 27.67], [-1.63, 0.66, 27.64], [-4.86, 5.03, 7.4], [-4.85, 3.22, 7.08], [-3.23, 2.61, 7.88], [-3.24, 0.64, 8.0], [-3.23, 5.19, 9.91], [-3.23, 3.23, 9.83], [-4.85, 2.62, 10.75], [-4.85, 0.64, 10.78], [-4.85, 0.0, 12.64], [-4.85, 3.23, 12.64], [-3.23, 2.6, 13.57], [-3.23, 0.63, 13.57], [-3.23, 0.0, 15.44], [-3.23, 3.23, 15.44], [-4.85, 2.6, 16.37], [-4.85, 0.63, 16.37], [-4.85, 0.0, 18.23], [-4.85, 3.23, 18.23], [-3.23, 2.6, 19.17], [-3.23, 0.63, 19.17], [-3.23, 0.0, 21.03], [-3.23, 3.23, 21.03], [-4.85, 2.6, 21.97], [-4.85, 0.63, 21.97], [-4.86, 0.0, 23.84], [-4.87, 3.23, 23.83], [-6.47, 2.62, 24.8], [-0.01, 0.64, 24.78], [-3.22, 0.02, 26.66], [-3.12, 3.27, 26.47], [-4.73, 2.73, 27.5], [-4.9, 0.75, 27.55], [-1.29, 4.58, 50.41], [-3.6, 3.75, 50.54], [-5.45, 0.21, 50.54], [-4.52, 1.98, 49.04], [-2.17, 1.11, 49.08], [-0.41, 2.85, 49.08], [-1.29, 4.58, 47.52], [-3.63, 3.71, 47.54], [-5.41, 0.24, 47.54], [-4.52, 1.98, 46.03], [-2.17, 1.11, 46.03], [-0.41, 2.85, 46.03], [-1.29, 4.58, 44.52], [-3.64, 3.71, 44.52], [-5.41, 0.24, 44.52], [-4.52, 1.98, 43.01], [-2.17, 1.11, 43.01], [-0.41, 2.84, 43.01], [-1.29, 4.58, 41.51], [-3.64, 3.71, 41.51], [-5.41, 0.24, 41.51], [-4.52, 1.98, 40.0], [-2.17, 1.11, 40.0], [-0.41, 2.84, 40.0], [-1.29, 4.58, 38.5], [-3.64, 3.71, 38.5], [-5.41, 0.24, 38.5], [-4.52, 1.98, 37.0], [-2.17, 1.11, 37.0], [-0.41, 2.84, 37.0], [-1.29, 4.58, 35.49], [-3.64, 3.71, 35.49], [-5.41, 0.24, 35.49], [-4.53, 1.98, 34.0], [-2.16, 1.11, 33.97], [-0.41, 2.85, 33.97], [-1.28, 4.57, 32.47], [-3.65, 3.72, 32.48], [-5.4, 0.25, 32.48], [-4.52, 1.99, 31.03], [-2.2, 1.1, 30.95], [-0.39, 2.92, 30.84], [-1.25, 4.71, 29.47], [-3.6, 3.69, 29.45], [-5.3, 0.28, 29.42]], "largest_force_eV_per_A": 0.04}, "notes_on_the_results": {"warnings": ["Alone, the slab of RuAs₂ has states deep in its gap, as a face that isn't fully reconstructed does. Its bare levels, the dipole and the work may therefore be far from a real surface's, and so may the line-up where the crystals hardly bond.", "In r²SCAN's narrower gaps the two crystals' bands overlap, so charge that passes between them may make the offsets too small."]}, "run_times": ["structure search with the learned potential PET-MAD and D3 (109 atoms): 224 s on 16 vCPUs (AMD EPYC).", "r²SCAN+rVV10 potentials and edges of a bulk crystal in our DFT code, 2 runs (4 to 6 atoms): 4 to 9 s each on 16 vCPUs (AMD EPYC).", "HSE06 band edges of a bulk crystal in our DFT code, 2 runs (4 to 6 atoms): 8 to 13 s each on 16 vCPUs (AMD EPYC, Intel Xeon).", "r²SCAN+rVV10 relaxation of a slab in our DFT code, 3 runs (45 to 109 atoms): 55 to 463 s each on 16 vCPUs (AMD EPYC, Intel Xeon).", "r²SCAN+rVV10 single point of a slab in our DFT code, 3 runs (45 to 109 atoms): 35 to 156 s each on 16 vCPUs (AMD EPYC, Intel Xeon)."]}